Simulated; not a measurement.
{"formula": "RhGeSe", "space_group": "P2_1", "property": "orbital make-up of the electronic states", "method": {"name": "r²SCAN, with Löwdin's projections of the states", "program": "our DFT code", "known_error": "In our tests on 61 crystals, our DFT code and VASP agreed within 0.05 eV on a centre and 1 point on a share nine times in ten, but another choice of orbitals often changes a share by 10 to 60% of itself, and typically moves a centre by 0.1 eV, or by 0.3 for an early metal's d and 0.7 for a metal's p."}, "notes": ["Our DFT code projects the states on free atoms' orbitals, made orthogonal by Löwdin's method, and our own script averages over energy, so counts and shares are approximate.", "A shell's centre is the mean energy of the middle 80% of its filled states, over all its element's atoms, and its marks are the means around their 10% and 90% points. Its count includes its share of the bonds, so a formally empty shell has one too.", "Energies are from the valence-band top, and states are counted down to −12 eV, or −17 for Ge 4s, Ge 4p and Se 4p. A shell may have gaps between its marks, so its centre is a mean and needn't be a level. Weight in a distant band can pull a mark far out, and the centre too.", "The shares of the highest filled and the lowest empty state are means over any states that are degenerate with them. Those within 0.3 eV can differ, since a flatter band nearby can outweigh that state.", "The rest of the states lies in shells that aren't named, such as most elements' outer s, or in no orbital, as between the atoms. Most metals' empty p shells aren't projected on, so their neighbours' counts and shares take in part of that weight.", "These states are calculated without spin–orbit coupling, which would split Se 4p."], "caution": "The crystal's structure or ground state is in some doubt; see the notes after the results.", "structure": {"cell": {"a": 6.163, "b": 6.131, "c": 6.252, "beta": 114.68}, "sites": [["Ge", "2a", 0.15, 0, 0.1243], ["Ge", "2a", 0.345, 0.4949, 0.4286], ["Rh", "2a", 0.2694, 0.1385, 0.5417], ["Rh", "2a", 0.2787, 0.6394, 0.0426], ["Se", "2a", 0.155, 0.7544, 0.6221], ["Se", "2a", 0.3355, 0.2583, 0.936]], "relaxed_in": "r²SCAN", "starting_structure": "a guess, made by putting other elements into a known structure and scaling its cell"}, "values": {"filled_shells": {"Ge 4s": {"electrons_per_atom": 1.5, "centre_eV": -8.21, "lower_mark_eV": -10.1, "upper_mark_eV": -3.6}, "Ge 4p": {"electrons_per_atom": 2.4, "centre_eV": -3.11, "lower_mark_eV": -8.1, "upper_mark_eV": -0.7}, "Rh 4d": {"electrons_per_atom": 8.2, "centre_eV": -2.88, "lower_mark_eV": -5.3, "upper_mark_eV": -1.3}, "Se 4p": {"electrons_per_atom": 4.2, "centre_eV": -4.01, "lower_mark_eV": -6.7, "upper_mark_eV": -1.0}}, "shares_within_0.3_eV_of_the_valence_band_top_percent": {"Se 4p": 35, "Ge 4p": 32, "Rh 4d": 26, "Ge 4s": 1, "the rest": 6}, "shares_within_0.3_eV_of_the_conduction_band_bottom_percent": {"Rh 4d": 50, "Se 4p": 28, "Ge 4p": 11, "Ge 4s": 5, "the rest": 6}, "shares_of_the_highest_filled_state_percent": {"Se 4p": 39, "Ge 4p": 36, "Rh 4d": 19, "the rest": 6}, "shares_of_the_lowest_empty_state_percent": {"Rh 4d": 58, "Se 4p": 22, "Ge 4p": 10, "Ge 4s": 1, "the rest": 9}}, "ground_state": {"method": "r²SCAN", "program": "our DFT code", "energy_above_hull_meV_per_atom": 60, "magnetic_order": "none"}, "notes_on_the_results": {"notes": ["The remaining notes are on the crystal's structure and ground state.", "The crystal lies 60 meV per atom above another structure of this formula, one built by analogy in space group Pbca.", "In r²SCAN, a gap as narrow as this crystal's is often half the real one, or less."]}, "run_times": {"this_property": ["Our DFT code, r²SCAN single point with density of states (12 atoms, 150 k-points, 900-point k-mesh for the density of states): 71 s on 16 vCPUs (AMD EPYC)."]}}